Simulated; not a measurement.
{"formula": "Ca5Ta4O15", "space_group": "P-3c1", "property": "effective masses", "method": {"name": "r²SCAN without spin–orbit coupling or phonons, as the bare bands' conductivity masses, averaged over each edge's carriers at 300 K", "program": "The DFT code and BoltzTraP2 26.3.1", "known_error": "We have no test on bands as narrow as its holes', whose masses depend strongly on the functional, and whose real carriers often hop as small polarons, while in our tests the electrons' masses of 12 semiconductors were 8% off HSE06's."}, "notes": ["A carrier's mass is the harmonic mean over directions.", "The distance to the next band is the least at one k-point, among the states within 0.1 eV of the edge.", "Spin–orbit coupling on its heavy atoms can change the masses markedly.", "Coordinates of k are in the reciprocal axes of the conventional cell.", "The remaining notes are on the crystal's structure and ground state.", "In a wide-gap oxide of Ti, V, Nb, Ta, Mo or W, the gap in r²SCAN is typically 0 to 15% below the measured edge of absorption, by our tests."], "caution": "The crystal's structure or ground state is in some doubt; see the notes after the results.", "structure": {"cell": {"a": 5.506, "c": 22.698}, "sites": [["Ca", "2a", 0, 0, 0.25], ["Ca", "4d", "1/3", "2/3", 0.0194], ["Ca", "4d", "1/3", "2/3", 0.3671], ["Ta", "4c", 0, 0, 0.0927], ["Ta", "4d", "1/3", "2/3", 0.198], ["O", "6f", 0.4251, 0, 0.25], ["O", "12g", 0.0657, 0.3339, 0.444], ["O", "12g", 0.0823, 0.3248, 0.6549]], "relaxed_in": "r²SCAN", "starting_structure": "a guess, made by putting other elements into another crystal's structure, and relaxing or resizing it with learned potentials"}, "values": {"electron_mass_mₑ": 1.6, "electron_masses_by_direction_mₑ": {"in the ab plane": 1.1, "along c": 9.0}, "electron_density_of_states_mass_mₑ": 1.7, "effective_density_of_conduction_states_at_300_K_per_cm3": 5.3e+19, "conduction_bottom_at": "Γ", "distance_to_the_next_conduction_band_eV": 0.0, "hole_mass_mₑ": 9.4, "hole_masses_by_direction_mₑ": {"in the ab plane": 8.6, "along c": 12}, "hole_density_of_states_mass_mₑ": 17, "effective_density_of_valence_states_at_300_K_per_cm3": 1.8e+21, "valence_top_at": "near k = (0, 0.44, 0.39)", "distance_to_the_next_valence_band_eV": 0.0}, "ground_state": {"method": "r²SCAN", "program": "dft", "energy_above_hull_meV_per_atom": 3, "magnetic_order": "none"}, "notes_on_the_results": {"notes": ["The remaining notes are on the crystal's structure and ground state.", "Learned potentials relaxed some other structures of this formula and put them higher, and DFT didn't calculate them, so one may still be lower."]}, "run_times": {"this_property": ["r²SCAN single point with band energies, 5 runs (48 atoms, 16 k-points): from 15 s (bands at 19 k-points) to 2.4 min (bands at 320 k-points) on 16 vCPUs (AMD EPYC), summing to 7.0 min.", "r²SCAN single point with band energies (48 atoms, 16 k-points, bands at 1 k-point): 27 s on 4 vCPUs (AMD EPYC).", "BoltzTraP2, band interpolation and Boltzmann transport (48 atoms, 25 bands, 369 irreducible k-points): 8 s on 4 vCPUs (AMD EPYC).", "Together these used 1.9 vCPU-hours."]}}